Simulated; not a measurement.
{"property": "energy of slip along a plane", "host": "ZnS", "host_structure": "zinc-blende", "slip": "slip by 1/2[1 -1 0] on (1 1 1), in the shuffle set", "condition": "10×10²⁰ free electrons per cm³", "series": ["The slip by 1/2[1 -1 0] on (1 1 1), in the shuffle set in zinc-blende ZnS, by free carriers"], "definition": "It's the generalised stacking-fault energy: the excess over the perfect crystal, for each unit of area, as the crystal above a plane slips on that below. Its highest value is the unstable fault energy, and isn't a dislocation's Peierls barrier. On the straight path the atoms and the cell relax only along the normal. Its second half mirrors its first. On the free path they also relax sideways, at right angles to the vector. No atom relaxes along the vector, and the plane keeps its smallest cell, so a lower route may exist. The carriers have a uniform background of opposite charge in place of dopants, in the neutral crystal's lattice. The smearing weakens their binding, and a deep level can draw only on the carriers of this short cell.", "method": "r²SCAN, with plane waves and PAW, in a leaning periodic cell of 14 atoms with no vacuum, and one slip plane in its 22 Å. The learned potential PET-MAD mapped 143 shifts, up to 1.3 Å to either side of the straight path, in the unstrained neutral crystal. Its lowest route gave the free path's starts. The plane waves faded out smoothly about a cutoff of 360 eV, with Gaussian smearing of 0.1 eV, and energies are taken to zero width. It was relaxed on 10×10×1 k-points, and its energy is on 21×21×2. The DFT code's search for lower electronic states ran on each final structure, and included magnetic ones. HSE06, PBEsol and LDA repeated the highest points as single points on r²SCAN's structures, at 300, 300 and 300 eV. The structures were scaled by 0.994 for PBEsol and 0.983 for LDA, which brings the pure host to that functional's own volume. HSE06 took the coarser mesh, and its energies add r²SCAN's change from that to the finer one. There is no spin–orbit coupling, and no vibration or temperature. Neighbours are listed out to 2.85 Å, or to 1.22 times the nearest one's distance if that is more.", "known_errors": "The energy of slip hasn't been checked against measurements. Cells half as long again moved six curves' tops by 0.3% on average. A search on a wider grid, with about four times the points, found no lower unbroken path for any of 20 curves drawn at random. The effect of strain or of carriers hasn't been checked against measurements.", "geometry_r2SCAN": {"vector_in_the_printed_cells_ang": [1.906, -3.301, 0.0], "its_length_ang": 3.812, "gap_between_the_atomic_planes_ang": 2.334}, "straight_path": {"highest_energy_mJ_per_m2": {"r2SCAN": 820, "HSE06": 805, "PBEsol": 786, "LDA": 816}, "agreement": "The methods agree on the sign. They span 34, or 4% of their mean size.", "its_share_of_the_vector": 0.5, "steepest_slope_r2SCAN_GPa": 7.06, "curve_r2SCAN": {"share_of_the_vector": [0.071, 0.143, 0.214, 0.286, 0.357, 0.429, 0.5], "energy_mJ_per_m2": [28.2, 113, 250, 427, 615, 764, 820], "restoring_stress_GPa": [2.09, 4.11, 5.88, 6.95, 6.52, 4.0, 0.0], "expansion_along_the_normal_ang": [0.02, 0.0, -0.01, -0.02, -0.01, 0.01, 0.02], "shortest_distance_across_the_plane_ang": ["Zn–S 2.34", "Zn–S 2.36", "Zn–S 2.41", "Zn–S 2.49", "Zn–S 2.62", "Zn–S 2.79", "Zn–S 2.97"]}, "at_the_highest_point_r2SCAN": {"on_the_coarser_mesh_mJ_per_m2": 826, "nearest_inequivalent_atoms": [{"element": "Zn", "height_ang": -4.29, "neighbours_ang": "1 S at 2.309, 3 S at 2.344", "bader_charge_e": 0.94}, {"element": "S", "height_ang": -1.99, "neighbours_ang": "1 Zn at 2.309, 3 Zn at 2.358", "bader_charge_e": -0.96}, {"element": "Zn", "height_ang": -1.14, "neighbours_ang": "3 S at 2.358", "bader_charge_e": 0.93}, {"element": "S", "height_ang": 1.14, "neighbours_ang": "3 Zn at 2.342", "bader_charge_e": -1.03}, {"element": "Zn", "height_ang": 1.94, "neighbours_ang": "3 S at 2.342, 1 S at 2.372", "bader_charge_e": 0.93}, {"element": "S", "height_ang": 4.31, "neighbours_ang": "3 Zn at 2.321, 1 Zn at 2.372", "bader_charge_e": -0.98}], "cell_ang": [[3.812, 0.0, 0.0], [1.906, 3.301, 0.0], [-0.953, -0.55, 21.808]], "atoms_ang": ["S 0.000 0.000 1.140", "Zn 1.906 1.100 1.931", "S 1.906 1.100 4.246", "Zn 3.812 2.201 5.052", "S 3.812 2.201 7.361", "Zn 0.000 0.000 8.209", "S 2.859 1.650 10.485", "Zn 4.764 2.751 11.285", "S 4.764 2.751 13.657", "Zn 0.953 0.550 14.394", "S 0.953 0.550 16.751", "Zn 2.859 1.650 17.509", "S 2.859 1.650 19.849", "Zn 4.764 2.751 20.623"]}}, "free_path": {"highest_energy_mJ_per_m2": {"r2SCAN": 671, "HSE06": 679, "PBEsol": 638, "LDA": 655}, "agreement": "The methods agree on the sign. They span 41, or 6% of their mean size.", "its_share_of_the_vector": 0.5, "curve_r2SCAN": {"share_of_the_vector": [0.071, 0.143, 0.214, 0.286, 0.357, 0.429, 0.5, 0.571, 0.643, 0.714, 0.786, 0.857, 0.929], "energy_mJ_per_m2": [27.9, 111, 238, 389, 536, 639, 671, 639, 536, 389, 238, 111, 27.9], "restoring_stress_GPa": [2.07, 3.95, 5.33, 5.74, 4.83, 2.46, 0.0, -2.47, -4.83, -5.74, -5.33, -3.95, -2.07], "expansion_along_the_normal_ang": [0.01, 0.0, -0.02, -0.05, -0.09, -0.14, -0.16, -0.14, -0.09, -0.05, -0.02, 0.0, 0.01], "move_to_the_side_ang": [-0.02, -0.08, -0.18, -0.36, -0.54, -0.73, -0.83, -0.73, -0.54, -0.36, -0.18, -0.08, -0.02], "shortest_distance_across_the_plane_ang": ["Zn–S 2.34", "Zn–S 2.36", "Zn–S 2.41", "Zn–S 2.48", "Zn–S 2.59", "Zn–S 2.74", "Zn–S 2.93", "Zn–S 2.74", "Zn–S 2.59", "Zn–S 2.48", "Zn–S 2.41", "Zn–S 2.36", "Zn–S 2.34"]}, "at_the_highest_point_r2SCAN": {"on_the_coarser_mesh_mJ_per_m2": 674, "nearest_inequivalent_atoms": [{"element": "Zn", "height_ang": -4.18, "neighbours_ang": "1 S at 2.297, 3 S at 2.345", "bader_charge_e": 0.95}, {"element": "S", "height_ang": -1.88, "neighbours_ang": "1 Zn at 2.297, 1 Zn at 2.335, 2 Zn at 2.365", "bader_charge_e": -0.96}, {"element": "Zn", "height_ang": -1.04, "neighbours_ang": "1 S at 2.335, 2 S at 2.365", "bader_charge_e": 0.95}, {"element": "S", "height_ang": 1.04, "neighbours_ang": "1 Zn at 2.334, 2 Zn at 2.360", "bader_charge_e": -1.04}, {"element": "Zn", "height_ang": 1.87, "neighbours_ang": "1 S at 2.334, 2 S at 2.360, 1 S at 2.371", "bader_charge_e": 0.93}, {"element": "S", "height_ang": 4.24, "neighbours_ang": "3 Zn at 2.322, 1 Zn at 2.371", "bader_charge_e": -0.98}], "cell_ang": [[3.812, 0.0, 0.0], [1.906, 3.301, 0.0], [-1.674, -0.967, 21.622]], "atoms_ang": ["S 0.152 0.088 1.246", "Zn 2.058 1.188 2.039", "S 2.058 1.188 4.350", "Zn 3.965 2.289 5.161", "S 3.933 2.270 7.457", "Zn 0.102 0.059 8.296", "S 2.294 1.325 10.379", "Zn 4.184 2.416 11.207", "S 4.194 2.422 13.577", "Zn 0.382 0.221 14.317", "S 0.384 0.222 16.672", "Zn 2.290 1.322 17.431", "S 2.288 1.321 19.770", "Zn 4.193 2.421 20.545"]}}, "perfect_crystal_r2SCAN": {"space_group": "F-43m (216)", "unstrained_cell_to_which_the_indices_refer": {"a_ang": 5.39, "b_ang": 5.39, "c_ang": 5.39, "alpha": 90.0, "beta": 90.0, "gamma": 90.0}, "bulk_modulus_at_fixed_shape_and_sites_GPa": 79, "unstrained_gap_eV": 2.71, "atoms": [{"element": "S", "neighbours_ang": "4 Zn at 2.334", "bader_charge_e": -0.98}, {"element": "Zn", "neighbours_ang": "4 S at 2.334", "bader_charge_e": 0.94}]}, "run_times": ["r²SCAN relaxation of the perfect crystal, in the DFT code (2 atoms): 7 s on 8 vCPUs (AMD EPYC).", "a search of paths of slip on the learned potential PET-MAD (8 atoms): 25 s on 16 vCPUs (AMD EPYC).", "r²SCAN single points of the perfect crystal, in the DFT code (14 atoms): 177 s on 8 vCPUs (Intel Xeon).", "r²SCAN relaxations and single points along a slip, in the DFT code, 3 runs (14 atoms): 88 to 1,907 s each on 16 vCPUs (AMD EPYC, Intel Xeon).", "HSE06 single points on r²SCAN's structures, in the DFT code (14 atoms): 375 s on 16 vCPUs (AMD EPYC 9755).", "PBEsol search for the perfect crystal's volume, in the DFT code (2 atoms): 4 s on 8 vCPUs (AMD EPYC).", "PBEsol single points on r²SCAN's structures, in the DFT code (14 atoms): 122 s on 16 vCPUs (AMD EPYC 9755).", "LDA search for the perfect crystal's volume, in the DFT code (2 atoms): 4 s on 8 vCPUs (AMD EPYC).", "LDA single points on r²SCAN's structures, in the DFT code (14 atoms): 147 s on 16 vCPUs (Intel Xeon Platinum 8488C)."]}